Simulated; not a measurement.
{"material": "F-43m TmNiSb(110) on Pn-3m Cu₂O(110)", "family": "junctions of semiconductors and insulators", "design": {"substrate": "Cu2O", "film": "TmNiSb", "fit": 1}, "method": "One abrupt interface between two stoichiometric slabs in vacuum, at 0 K, with the film strained to the substrate. Indices are on the axes of each space group's standard setting. Each crystal was relaxed beforehand in r²SCAN+rVV10 in VASP. The learned potential PET-MAD ranked its faces and endings, and with D3 chose the arrangement, and but for magnetic metals and some other magnets set the film's thinning and inner displacements and each slab's far face, which DFT holds as they are. r²SCAN+rVV10 in our DFT code (PAW, 480 eV, dipole correction) relaxed up to 6 Å on each side of the interface, and the same atoms of each slab alone, for up to three pairs of endings. The values are those of the pair with the highest work of separation less the cost of its two cuts, which is the potential's less what the bare slabs gain in DFT. That pair's bare substrate is then looked up in a table, made once beforehand, of the slabs that this library's calculations relaxed for the same cut of that face. The lowest in the same cell and on the same k-mesh is taken, unless one on another mesh, or in a smaller cell that tiles this one, is clearly lower. Any with more paired anions is passed over. The table's slab is run as it stands, in this cell and on this k-mesh, and here it's 0.18 J/m² lower than the search's own. So the work of separation, the substrate's bare levels and the dipole are that slab's. The bare film is the search's own, and may not be its lowest. The field that carries the joined cell's band edges to the interface is still fitted with the search's own slab. Band edges are those of the unstrained bulk crystals in HSE06, plus any spin–orbit shift, lined up by the atoms' potentials in each slab's middle, and followed to the interface along any field there. The spin–orbit shifts of Cu₂O and TmNiSb are from r²SCAN in VASP.", "check_against_measurements": {"summary": "The valence offsets were compared with published measurements on 103 pairs, whatever face was measured, and the conduction offsets on 40, many of them derived from measured gaps. They were 0.91 and 0.93 eV off (root mean square). Half of the valence offsets were within 0.38 eV, but 19 missed by over 1 eV, and the worst by 3.9 eV. Sorted afterwards, those with a face that is said to be made neutral by a partly filled plane, or with a warning of a field, did no better than predicting no change, and those with a gap of over 6 eV were about 1.2 eV off. The work and the dipole are unchecked. About a fifth of the library was added after this comparison: most of its magnets, ordered alloys and semimetals, every crystal of over 24 atoms, and those with Pr, Nd or a noble gas.", "properties": {"valence offset": {"bar": "missed, with a mean error in a change of 0.92 eV, against a bar of 0.35 and 1.76 for predicting no change", "least_change_taken_as_resolved": "0.95 eV"}, "conduction offset": {"bar": "missed, with a mean error in a change of 0.70 eV, against a bar of 0.35 and 1.42 for predicting no change", "least_change_taken_as_resolved": "0.95 eV"}}}, "known_limit": "Where our DFT code holds a lanthanide's 4f shell in the core, it uses pslibrary's PAW files with an added f projector. That projector was set by agreement with VASP, so a repeat in VASP isn't wholly independent. Our DFT code often warns that a k-mesh, which is shifted off Γ, lacks the crystal's symmetry. For 107 bulk crystals with that warning, the HSE06 gaps were within 0.1 eV of VASP's. Its effect on the slabs is untested.", "warnings": ["The 4f electrons of Tm are held in the core, as for a trivalent atom, by pslibrary's PAW files with an added f projector that was set by agreement with VASP.", "Nothing tests how far the two crystals would react in time, or whether this interface could be grown. Other faces, endings or oxygen contents can give very different values."], "caution": "Some of these results are doubtful; see the notes after them.", "substrate": {"formula": "Cu2O", "space_group": "Pn-3m", "lattice_lengths_A": [4.24, 4.24, 4.24], "face": "(110)", "cells_in_the_ending": 1, "outer_planes_before_relaxing": "Cu, Cu₂O₂ at 1.5 Å, Cu₂ at 3.0 Å (the cut goes through a plane of Cu₂, and leaves it partly filled, with Cu)", "on_the_relaxed_bare_face": "each element's outermost atom lies at a depth of 0.0 Å for Cu and 0.4 Å for O", "hse06_gap_eV": 1.95, "r2scan_rvv10_gap_without_spin_orbit_coupling_eV": 0.79, "spin_orbit_coupling_included": true, "bare_ionisation_energy_eV": 5.28, "bare_electron_affinity_eV": 3.33}, "film": {"formula": "TmNiSb", "space_group": "F-43m", "lattice_lengths_A": [6.233, 6.233, 6.233], "face": "(110)", "cells_in_the_ending": 1, "outer_planes_before_relaxing": "TmNiSb, TmNiSb at 2.2 Å", "on_the_relaxed_bare_face": "each element's outermost atom lies at a depth of 0.0 Å for Sb, 0.2 Å for Tm and 0.3 Å for Ni", "note": "The lattice lengths are the unstrained crystal's, and the bare levels the strained film's.", "hse06_gap_eV": 0.38, "r2scan_rvv10_gap_without_spin_orbit_coupling_eV": 0.36, "spin_orbit_coupling_included": true, "bare_ionisation_energy_eV": 3.88, "bare_electron_affinity_eV": 3.5}, "fit": "1 cell of TmNiSb(110) on 1 of Cu₂O(110), with [1-10] along [001], in 25.4 Å² and 78 atoms; the film is strained by −3.8% and −3.8% in the plane and +2.8% along its normal", "values": {"valence_offset_eV": 1.43, "conduction_offset_eV": -0.14, "work_of_separation_J_per_m2": 2.28, "shortest_distance_across_A": 2.16, "interface_dipole_eV": 0.03, "alignment": "between types I and II, as the two conduction edges are nearly level"}, "standard_errors": {}, "definitions": {"valence_offset_eV": "The film's valence edge less the substrate's.", "conduction_offset_eV": "The film's conduction edge less the substrate's.", "work_of_separation_J_per_m2": "The energy to part the interface into two relaxed slabs, with the film still strained.", "shortest_distance_across_A": "The shortest distance between an atom of the substrate and one of the film.", "interface_dipole_eV": "How far joining raises the film's levels against the substrate's, from where a common vacuum level puts them."}, "search": ["the learned potential PET-MAD, with D3's dispersion, relaxed 32 placings, and has a work of separation of 2.47 J/m² for this one, against its own bare slabs", "Cu₂O ends, before relaxing and in one cell of its face, in Cu, Cu₂O₂ at 1.5 Å, Cu₂ at 3.0 Å (the cut goes through a plane of Cu₂, and leaves it partly filled, with Cu)", "TmNiSb ends, before relaxing and in one cell of its face, in TmNiSb, TmNiSb at 2.2 Å", "the potential has no spin, and was given Y in place of Tm"], "other_endings": [], "bonding": "shortest distance across 2.16 Å (Tm–O, the film's atom first); contacts within 1.17 times their covalent radii and 0.7 Å of both atoms' shortest: Tm–O 3.9 per nm² at 2.16 Å, Sb–Cu 3.9 per nm² at 2.42 Å, Ni–Cu 3.9 per nm² at 2.49 Å", "structure": {"cell_A": [[4.24, 0.0, 0.0], [0.0, 5.996, 0.0], [0.0, 0.0, 60.48]], "symbols": "Cu Cu Cu O O Cu Cu Cu Cu O O Cu Cu Cu Cu O O Cu Cu Cu Cu O O Cu Cu Cu Cu O O Cu Cu Cu Cu O O Cu Cu Cu Cu O O Cu Cu Cu Cu O O Cu Tm Ni Sb Tm Ni Sb Tm Ni Sb Tm Ni Sb Tm Ni Sb Tm Ni Sb Tm Ni Sb Tm Ni Sb Tm Ni Sb Tm Ni Sb", "substrate_atoms": 48, "positions_from_the_learned_potential_A": [[1.82, 3.0, 7.69], [3.36, 4.6, 8.51], [3.36, 1.41, 8.5], [0.05, 3.0, 8.34], [2.24, 0.0, 8.37], [1.14, 0.0, 9.82], [0.92, 3.0, 10.01], [3.24, 1.52, 11.36], [3.24, 4.49, 11.36], [0.05, 0.01, 11.32], [2.15, 3.0, 11.39], [1.06, 3.0, 12.84], [1.06, 0.0, 12.84], [3.18, 4.5, 14.34], [3.18, 1.5, 14.34], [0.0, 3.0, 14.34], [2.12, 0.0, 14.34], [1.06, 0.0, 15.84], [1.06, 3.0, 15.84], [3.18, 1.5, 17.34], [3.18, 4.5, 17.34], [0.0, 0.0, 17.34], [2.12, 3.0, 17.34], [1.06, 3.0, 18.84], [1.06, 0.0, 18.84], [3.18, 4.5, 20.34], [3.18, 1.5, 20.34], [0.0, 3.0, 20.34], [2.12, 0.0, 20.34], [1.06, 0.0, 21.84], [1.06, 3.0, 21.84], [3.18, 1.5, 23.33], [3.18, 4.5, 23.33], [0.0, 0.0, 23.33], [2.12, 3.0, 23.33], [1.06, 3.0, 24.83], [1.06, 0.0, 24.83], [3.24, 4.49, 26.27], [3.24, 1.51, 26.27], [0.06, 3.0, 26.37], [2.19, 0.0, 26.26], [0.96, 0.01, 27.61], [0.93, 2.98, 28.0], [2.81, 1.46, 29.11], [2.87, 4.46, 29.06], [3.91, 5.98, 28.9], [1.87, 2.98, 29.6], [0.83, 0.01, 30.39], [0.22, 0.06, 52.73], [2.35, 1.69, 52.51], [0.23, 3.09, 52.79], [2.35, 3.1, 50.38], [0.23, 4.66, 50.38], [2.34, 0.12, 50.4], [0.23, 0.1, 48.08], [2.35, 1.63, 48.08], [0.23, 3.13, 48.08], [2.35, 3.1, 45.82], [0.23, 4.63, 45.82], [2.35, 0.13, 45.82], [0.23, 0.1, 43.55], [2.35, 1.63, 43.55], [0.23, 3.13, 43.55], [2.35, 3.1, 41.29], [0.23, 4.63, 41.28], [2.35, 0.13, 41.28], [0.23, 0.1, 39.02], [2.35, 1.63, 39.02], [0.23, 3.13, 39.02], [2.34, 3.09, 36.68], [0.23, 4.63, 36.74], [2.35, 0.13, 36.75], [0.23, 0.11, 34.5], [2.33, 1.68, 34.37], [0.21, 3.11, 34.33], [2.27, 3.08, 31.77], [0.23, 4.67, 32.31], [2.42, 0.11, 32.24]], "relaxed_positions_A": [[1.82, 3.0, 7.69], [3.36, 4.6, 8.51], [3.36, 1.41, 8.5], [0.05, 3.0, 8.34], [2.24, 0.0, 8.37], [1.14, 0.0, 9.82], [0.92, 3.0, 10.01], [3.24, 1.52, 11.36], [3.24, 4.49, 11.36], [0.05, 0.01, 11.32], [2.15, 3.0, 11.39], [1.06, 3.0, 12.84], [1.06, 0.0, 12.84], [3.18, 4.5, 14.34], [3.18, 1.5, 14.34], [0.0, 3.0, 14.34], [2.12, 0.0, 14.34], [1.06, 0.0, 15.84], [1.06, 3.0, 15.84], [3.18, 1.5, 17.34], [3.18, 4.5, 17.34], [0.0, 0.0, 17.34], [2.12, 3.0, 17.34], [1.06, 3.0, 18.84], [1.06, 0.0, 18.84], [3.18, 4.5, 20.34], [3.18, 1.5, 20.34], [0.0, 3.0, 20.34], [2.12, 0.0, 20.34], [1.06, 0.0, 21.84], [1.06, 3.0, 21.84], [3.18, 1.5, 23.33], [3.18, 4.5, 23.33], [0.0, 0.0, 23.33], [2.12, 3.0, 23.33], [1.06, 3.0, 24.83], [1.06, 0.0, 24.83], [3.27, 4.48, 26.29], [3.27, 1.52, 26.29], [0.11, 3.0, 26.41], [2.23, -0.0, 26.24], [1.02, 0.02, 27.61], [0.99, 3.04, 28.04], [2.85, 1.51, 29.15], [2.97, 4.5, 29.19], [3.94, 6.03, 28.86], [1.93, 3.05, 29.64], [0.79, 0.14, 30.39], [0.17, 0.03, 52.59], [2.3, 1.67, 52.37], [0.18, 3.06, 52.64], [2.3, 3.07, 50.23], [0.18, 4.63, 50.24], [2.29, 0.09, 50.25], [0.18, 0.07, 47.94], [2.3, 1.61, 47.94], [0.18, 3.1, 47.94], [2.3, 3.07, 45.67], [0.18, 4.61, 45.67], [2.3, 0.1, 45.67], [0.18, 0.07, 43.41], [2.3, 1.61, 43.41], [0.18, 3.1, 43.4], [2.3, 3.07, 41.14], [0.18, 4.61, 41.14], [2.3, 0.1, 41.14], [0.18, 0.07, 38.87], [2.3, 1.61, 38.87], [0.18, 3.1, 38.87], [2.29, 3.08, 36.59], [0.18, 4.6, 36.64], [2.3, 0.11, 36.64], [0.17, 0.05, 34.43], [2.28, 1.62, 34.37], [0.16, 3.05, 34.28], [2.2, 3.04, 31.78], [0.15, 4.61, 32.25], [2.35, 0.07, 32.24]], "largest_force_eV_per_A": 0.048}, "notes_on_the_results": {"warnings": ["Cu₂O's bare levels, and so the dipole, are those of its partly filled plane, and may be far from a real surface's. So may the line-up, where the crystals hardly bond.", "Alone, the slab of Cu₂O has rearranged, moving an atom of Cu by 1.8 Å. Its bare levels are that slab's, and the work is measured against it.", "The method joins the film to the table's slab again only where under 0.5 J/m² of work is left, so this joined cell is the search's own, and may not be the lowest. A lower one would have a higher work, and could have another line-up and dipole.", "The comparison with measurements had each search's own bare slabs and joined cell, so it doesn't test a work that is found this way."]}, "run_times": ["structure search with the learned potential PET-MAD and D3 (78 atoms): 186 s on 16 vCPUs (AMD EPYC).", "r²SCAN+rVV10 potentials and edges of a bulk crystal in our DFT code, 2 runs (3 to 6 atoms): 6 to 7 s each on 16 vCPUs (AMD EPYC).", "HSE06 band edges of a bulk crystal in our DFT code (6 atoms): 9 s on 16 vCPUs (AMD EPYC).", "HSE06 band edges of a bulk crystal in our DFT code (3 atoms): 15 s on 16 vCPUs (AMD EPYC).", "r²SCAN+rVV10 relaxation of a slab in our DFT code, 3 runs (30 to 78 atoms): 67 to 864 s each on 16 vCPUs (AMD EPYC, Intel Xeon).", "r²SCAN+rVV10 single point of a slab in our DFT code, 3 runs (30 to 78 atoms): 44 to 446 s each on 16 vCPUs (AMD EPYC, Intel Xeon).", "r²SCAN+rVV10 single point of the table's slab in our DFT code (48 atoms): 32 s on 16 vCPUs (AMD EPYC).", "HSE06 band edges of Cu₂O, at listed points and over the zone, in our DFT code (6 atoms): 9 s on 16 vCPUs (AMD EPYC).", "HSE06 band edges of TmNiSb, at listed points and over the zone, in our DFT code (3 atoms): 11 s on 16 vCPUs (AMD EPYC)."]}